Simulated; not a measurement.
{"subject": "Segregation of Ag to the Σ7 (321)[-111] symmetric tilt boundary of Mo (bcc)", "series": ["Guests at the Σ7 (321)[-111] symmetric tilt boundary of Mo (bcc), in which the guest changes", "Ag at the grain boundaries of Mo (bcc), in which the boundary changes", "Ag at the Σ7 (321)[-111] symmetric tilt boundary of bcc metals, in which the host changes"], "method": "Plane-wave PAW r²SCAN, at a cutoff of 450 eV, with no spin–orbit coupling, zero-point energy or entropy. The periodic cell has 150 sites and one guest for every 0.93 nm² of the boundary, 9.3 Å from its images. Its size is fixed, and its second boundary, whose atoms are held, is 12.9 Å away. The learned potential PET-MAD proposed forms at the boundary from 24 starts. r²SCAN relaxed 6 of those forms, mostly the likeliest to be lowest. The perfect crystal, in a cell of 128 sites, was searched likewise. The starts had the guest both on sites and in holes, and an atom that it replaces goes to the perfect crystal. A guest beside a vacancy wasn't tried, and a large one may lie lower there. Relaxations ran to 0.015 eV/Å, looser than the program's default, on 4 k-points with a Gaussian smearing of 0.25 eV. Each energy is a single point on 26 k-points, at a smearing of 0.15 eV, with a search for lower electronic states, extrapolated to no smearing. In those the program solves a few k-points and interpolates to the rest, which isn't its default, and the search's trials take a coarser mesh. The other cells' meshes are about as dense. The other methods are such single points on r²SCAN's lowest structures, scaled to their own volume of Mo: PBEsol (330 eV, lengths × 0.9932) and RPBE (330 eV, lengths × 1.008). Neighbours are an element's atoms up to 1.25 times as far as its nearest. A segregation energy is a form's energy less that of the guest's lowest form in the perfect crystal, so a negative one means that the boundary binds it. Whether the guest would dissolve or precipitate isn't tested.", "known_errors": "In our tests on 14 cases in metals, twice the area moved the lowest segregation energy by 0.04 eV on average (6% of the mean size, and at most 0.20 eV), and the change in the work of separation by 0.05 eV on average (5% of the mean size, and at most 0.39 eV). Harder searches on other potentials found a form over 0.05 eV lower, in the bulk or at the boundary, in none of 40 random cases, and on the faces in 1 of 40.", "lab_check": "This sort missed its lab check, of segregation energies in metals. Differences between guests' enthalpies in one metal were off by 0.43 eV, or 139% of their measured size. The median of three of our higher-energy boundaries stood for a polycrystal. Ours is the lowest site's energy at 0 K, while a measurement is made hot, and averages over many sites.", "clean_boundary": {"method": "r²SCAN", "crystal": "bcc", "sigma": 7, "disorientation_deg": 38.21, "energy_J_m2": 1.988, "excess_volume_A": 0.24, "work_of_separation_J_m2": 4.53, "roomiest_hole_radius_A": 2.08, "roomiest_hole_radius_in_the_bulk_A": 1.76, "repeat_in_coincidence_cells": 1, "found_by": "A search of 2,444 trials on interatomic potentials, ranked by the learned PET-MAD, varied the grains' slide, the boundary's number of atoms and its repeat, at the crystal's composition. r²SCAN relaxed the lowest candidates, and this is the lowest of those that ended soundly, or the simplest that ties with it."}, "in_the_perfect_crystal": [{"form": "in place of Mo", "r²SCAN": {"site_without_the_guest": {"neighbours": "14 Mo at a mean 2.91 Å", "Voronoi_volume_A3": 15.6}, "guest_to_neighbours_A": {"Mo": [2.79, 2.79, 2.79, 2.79, 2.79, 2.79, 2.79, 2.79, 3.11, 3.11, 3.12, 3.12, 3.12, 3.12]}, "guest_Voronoi_volume_A3": 16.3, "largest_move_of_the_host_A": 0.06, "guest_Bader_charge_e": -0.61}}], "at_the_boundary": [{"form": "in place of Mo, 0.9 Å from the plane (the roomiest site)", "such_places_per_nm2": 5.38, "r²SCAN": {"site_without_the_guest": {"neighbours": "12 Mo at a mean 2.96 Å", "Voronoi_volume_A3": 18.0}, "guest_off_that_site_A": 0.31, "guest_to_neighbours_A": {"Mo": [2.77, 2.77, 2.85, 2.88, 2.9, 3.06, 3.11, 3.12, 3.16, 3.17, 3.21, 3.42]}, "guest_Voronoi_volume_A3": 19.2, "largest_move_of_the_host_A": 0.2, "guest_Bader_charge_e": -0.48, "segregation_energy_eV": -0.82}}, {"form": "in place of Mo, 0.5 Å from the plane (the tightest site)", "such_places_per_nm2": 5.38, "r²SCAN": {"site_without_the_guest": {"neighbours": "11 Mo at a mean 2.80 Å", "Voronoi_volume_A3": 15.5}, "guest_to_neighbours_A": {"Mo": [2.59, 2.63, 2.73, 2.77, 2.77, 2.81, 2.84, 2.87, 2.97, 3.02, 3.06, 3.17]}, "guest_Voronoi_volume_A3": 16.1, "largest_move_of_the_host_A": 0.14, "guest_Bader_charge_e": -0.75, "segregation_energy_eV": -0.77}}, {"form": "in place of Mo, 0.8 Å from the plane", "such_places_per_nm2": 5.38, "r²SCAN": {"site_without_the_guest": {"neighbours": "13 Mo at a mean 2.92 Å", "Voronoi_volume_A3": 16.4}, "guest_to_neighbours_A": {"Mo": [2.73, 2.78, 2.8, 2.83, 2.86, 2.86, 2.87, 2.9, 3.07, 3.11, 3.11, 3.14, 3.36]}, "guest_Voronoi_volume_A3": 17.3, "largest_move_of_the_host_A": 0.13, "guest_Bader_charge_e": -0.63, "segregation_energy_eV": -0.76}}, {"form": "in place of Mo, 2.0 Å from the plane", "such_places_per_nm2": 5.38, "r²SCAN": {"site_without_the_guest": {"neighbours": "13 Mo at a mean 2.88 Å", "Voronoi_volume_A3": 15.7}, "guest_to_neighbours_A": {"Mo": [2.68, 2.75, 2.76, 2.8, 2.81, 2.84, 2.92, 2.96, 2.97, 2.98, 2.99, 3.21]}, "guest_Voronoi_volume_A3": 16.7, "largest_move_of_the_host_A": 0.54, "guest_Bader_charge_e": -0.62, "segregation_energy_eV": -0.56}}, {"form": "in place of Mo, 1.8 Å from the plane", "such_places_per_nm2": 5.38, "r²SCAN": {"site_without_the_guest": {"neighbours": "11 Mo at a mean 2.80 Å", "Voronoi_volume_A3": 15.7}, "guest_to_neighbours_A": {"Mo": [2.61, 2.64, 2.73, 2.73, 2.77, 2.81, 2.82, 2.83, 2.94, 3.02, 3.03]}, "guest_Voronoi_volume_A3": 16.2, "largest_move_of_the_host_A": 0.12, "guest_Bader_charge_e": -0.71, "segregation_energy_eV": -0.56}}, {"form": "in place of Mo, 2.3 Å from the plane", "such_places_per_nm2": 5.38, "r²SCAN": {"site_without_the_guest": {"neighbours": "12 Mo at a mean 2.91 Å", "Voronoi_volume_A3": 17.1}, "guest_off_that_site_A": 0.31, "guest_to_neighbours_A": {"Mo": [2.71, 2.73, 2.77, 2.84, 2.9, 2.9, 2.96, 3.0, 3.12, 3.16, 3.25]}, "guest_Voronoi_volume_A3": 18.2, "largest_move_of_the_host_A": 0.14, "guest_Bader_charge_e": -0.53, "segregation_energy_eV": -0.46}}], "lowest_form": {"segregation_energy_eV": {"r²SCAN": -0.82, "PBEsol": -0.76, "RPBE": -0.84}, "agreement": "The methods agree on the sign. In r²SCAN, PBEsol and RPBE the boundary binds the guest. They span 0.08 eV, or 10% of the largest."}, "cohesion": {"method": "The cell is parted at the weakest cut that was found for the clean boundary (others may be as weak) by 13 Å of vacuum, with a dipole correction, and relaxed. The change in the work of separation is the guest's energy on the faces less that in its lowest form at the boundary (Rice and Wang's measure), so a positive one strengthens it and a negative one embrittles it. This is ideal brittle parting, with no plasticity, and it matters only as far as the guest gathers there. r²SCAN relaxed 4 of the potential's forms on the faces.", "lab_check": "This sort passed its lab check, of the sign of a guest's effect on cohesion in metals. Most of those measurements are loose, and the size of the change is unchecked.", "with_the_guest_in_its_lowest_form_on_or_just_under_either_face": {"form": "added, 1.1 Å beyond the outermost plane of a face", "r²SCAN": {"guest_to_neighbours_A": {"Mo": [2.73, 2.85, 2.89, 3.14, 3.16, 3.18]}, "largest_move_of_the_host_A": 0.06, "guest_Bader_charge_e": -0.32, "change_in_work_function_eV": -0.03, "segregation_energy_eV": -2.29}, "change_in_work_of_separation_eV_per_guest": {"r²SCAN": -1.46, "PBEsol": -1.39, "RPBE": -1.54}, "at_this_coverage": {"r²SCAN": {"J_m2": -0.25, "percent_of_the_clean_work": -5.6}}, "agreement": "The methods agree on the sign. In r²SCAN, PBEsol and RPBE it lowers the work of separation of the boundary. They span 0.15 eV, or 10% of the largest."}, "with_the_guest_left_where_that_cut_finds_it": {"form": "in place of Mo, 0.4 Å beneath the outermost plane of a face, though open to the vacuum", "r²SCAN": {"site_without_the_guest": {"neighbours": "10 Mo at a mean 2.85 Å"}, "guest_off_that_site_A": 0.37, "guest_to_neighbours_A": {"Mo": [2.8, 2.83, 2.83, 2.87, 2.92, 2.99, 3.09, 3.11, 3.27, 3.37]}, "largest_move_of_the_host_A": 0.16, "guest_Bader_charge_e": -0.48, "change_in_work_function_eV": 0.0, "segregation_energy_eV": -1.43}, "change_in_work_of_separation_eV_per_guest": {"r²SCAN": -0.61, "PBEsol": -0.62, "RPBE": -0.65}, "at_this_coverage": {"r²SCAN": {"J_m2": -0.11, "percent_of_the_clean_work": -2.3}}, "agreement": "The methods agree on the sign. In r²SCAN, PBEsol and RPBE it lowers the work of this parting, which isn't the easiest. They span 0.04 eV, or 6% of the largest."}}, "structure": {"about": "The lowest form at the boundary, relaxed in r²SCAN, in Å, from the guest outwards. The boundary is normal to z.", "cell": [[7.276, 6.806, 0.0], [-6.367, 6.806, 0.0], [0.0, 0.0, 25.746]], "atoms": "Ag 0.00 0.00 0.00; Mo 0.94 -2.16 -1.46; Mo -0.94 2.61 -0.08; Mo -2.84 0.03 0.28; Mo 0.94 -2.33 1.41; Mo 2.88 -0.05 0.32; Mo 1.80 2.46 -0.09; Mo -1.79 -2.11 -1.42; Mo 0.92 1.94 2.26; Mo -0.88 -0.43 3.01; Mo -0.90 -0.16 -3.03; Mo -1.79 -2.29 1.36; Mo 0.87 2.25 -2.42; Mo -1.79 1.96 2.27; Mo 1.83 -0.16 -3.03; Mo 1.85 -0.43 3.02; Mo -1.85 2.24 -2.40; Mo -0.02 -4.29 -0.09; Mo 3.65 -2.08 -1.41; Mo -3.66 2.53 -0.08; Mo 3.67 -2.34 1.43; Mo 0.03 4.47 1.41; Mo 0.01 -2.55 -3.96; Mo -3.62 -0.43 2.99; Mo -3.64 -0.16 -3.01; Mo 3.67 1.95 2.26; Mo 0.04 -2.87 3.89; Mo 3.61 2.25 -2.41; Mo 0.02 4.70 -1.41; Mo 0.04 1.49 4.74; Mo -2.74 -4.29 -0.09; Mo 0.00 1.81 -4.82; Mo -4.52 -2.12 -1.40; Mo -0.94 -4.57 -2.41; Mo -4.54 -2.37 1.40; Mo -5.41 -0.04 0.27; Mo -0.89 -4.85 2.25; Mo -4.53 1.96 2.26; Mo -2.72 -2.55 -3.95; Mo 2.74 -2.55 -3.97; Mo 4.55 -0.16 -3.01; Mo 1.79 -4.57 -2.40; Mo 5.48 -0.01 0.26; Mo 4.58 -0.43 3.01; Mo -2.69 -2.87 3.88; Mo 2.77 -2.88 3.91; Mo -0.87 3.93 3.91; Mo -2.70 1.49 4.73; Mo 2.77 1.49 4.73; Mo 0.94 -0.93 5.55; Mo 0.91 -0.61 -5.61; Mo -2.73 1.80 -4.81; Mo 2.73 1.81 -4.82; Mo 1.86 3.93 3.89; Mo -0.91 4.27 -3.96; Mo -1.79 -0.93 5.54; Mo -1.82 -0.61 -5.61; Mo 1.82 4.26 -3.95; Mo 3.63 -0.61 -5.61; Mo 3.67 -0.93 5.55; Mo 0.91 -5.01 -4.81; Mo -6.35 -0.43 2.99; Mo -6.36 -0.16 -3.01; Mo 0.94 -5.32 4.73; Mo -1.82 -5.01 -4.82; Mo -0.92 -3.03 -6.47; Mo -4.52 -0.93 5.55; Mo -4.55 -0.61 -5.61; Mo -0.88 -3.38 6.40; Mo 0.94 3.42 6.41; Mo -1.78 -5.31 4.73; Mo 1.81 -3.03 -6.47; Mo -0.88 0.99 7.27; Mo 1.85 -3.38 6.41; Mo -1.79 3.42 6.41; Mo -0.91 1.33 -7.33; Mo 0.90 3.77 -6.47; Mo 1.85 0.99 7.28; Mo 1.82 1.34 -7.33; Mo -1.83 3.77 -6.47; Mo -3.65 -3.03 -6.47; Mo 0.03 5.87 5.55; Mo -3.61 -3.38 6.41; Mo -3.61 0.99 7.28; Mo 0.02 -1.42 8.06; Mo -0.01 -1.08 -8.15; Mo -3.64 1.33 -7.33; Mo -0.01 6.20 -5.60; Mo -2.71 -1.42 8.06; Mo 2.75 -1.42 8.06; Mo 4.58 0.99 7.27; Mo 2.72 -1.08 -8.15; Mo -2.74 -1.08 -8.15; Mo 4.55 1.33 -7.33; Mo 0.00 -5.47 -7.33; Mo 0.03 -5.82 7.27; Mo 0.02 2.91 8.92; Mo -0.01 3.29 -8.98; Mo 0.89 -3.52 -8.98; Mo -0.89 5.38 8.06; Mo -2.71 2.91 8.92; Mo 0.93 -3.90 8.92; Mo 2.75 2.91 8.92; Mo -1.83 -3.52 -8.98; Mo -5.44 -1.42 8.06; Mo 5.44 -1.08 -8.15; Mo -5.47 -1.08 -8.15; Mo -1.80 -3.90 8.92; Mo 2.72 3.29 -8.98; Mo 0.92 0.53 9.89; Mo -2.74 3.29 -8.98; Mo 0.91 0.86 -9.88; Mo -1.81 0.53 9.89; Mo -1.81 0.86 -9.88; Mo 3.65 0.53 9.89; Mo 3.64 0.86 -9.88; Mo -0.86 -1.89 10.45; Mo -0.91 -1.53 -10.62; Mo 1.87 -1.89 10.45; Mo 1.82 -1.53 -10.62; Mo -4.54 0.53 9.89; Mo -4.54 0.86 -9.88; Mo -3.59 -1.89 10.45; Mo -3.64 -1.53 -10.62; Mo 4.60 -1.89 10.45; Mo -0.91 -5.95 -9.88; Mo 0.96 4.92 10.45; Mo 4.54 -1.53 -10.62; Mo -0.90 -6.28 9.89; Mo -0.93 2.49 11.48; Mo -0.91 2.79 -11.48; Mo 1.80 2.50 11.48; Mo 0.91 5.28 -10.62; Mo 1.82 2.79 -11.47; Mo 0.00 -4.02 -11.48; Mo -0.02 -4.31 11.48; Mo -3.66 2.50 11.48; Mo -3.64 2.79 -11.48; Mo -2.73 -4.02 -11.48; Mo -2.75 -4.31 11.48; Mo -0.04 0.47 -12.57; Mo 2.69 0.47 -12.57; Mo -2.76 0.47 -12.57; Mo 0.94 -2.05 12.76; Mo -1.79 -2.05 12.76; Mo 3.67 -2.05 12.76; Mo 0.03 4.76 12.76; Mo -4.52 -2.05 12.76; Mo 5.42 0.47 -12.57; Mo -5.49 0.47 -12.57"}, "run_times": ["relaxations with the learned potential PET-MAD, which propose the guest's sites, 3 runs (128 to 150 atoms): 81 to 129 s each on 16 vCPUs (AMD EPYC, Intel Xeon).", "r²SCAN relaxation, 13 runs (128 to 150 atoms): 177 to 1,357 s each on 8 vCPUs (AMD EPYC, Intel Xeon).", "r²SCAN single point, with a search for lower electronic states, in the DFT code (128 atoms): 340 s on 16 vCPUs (AMD EPYC).", "r²SCAN single point, with a search for lower electronic states, in the DFT code, 3 runs (128 to 150 atoms): 36 to 58 s each on one H200.", "PBEsol stresses of the perfect crystal, for its lattice, in the DFT code (1 atoms): 5 s on 16 vCPUs (AMD EPYC).", "PBEsol single point, with a search for lower electronic states, in the DFT code, 3 runs (128 to 150 atoms): 274 to 1,381 s each on 16 vCPUs (AMD EPYC, Intel Xeon).", "PBEsol single point, with a search for lower electronic states, in the DFT code (128 atoms): 21 s on one H200.", "RPBE stresses of the perfect crystal, for its lattice, in the DFT code (1 atoms): 4 s on 16 vCPUs (AMD EPYC).", "RPBE single point, with a search for lower electronic states, in the DFT code, 3 runs (128 to 150 atoms): 205 to 766 s each on 16 vCPUs (AMD EPYC, Intel Xeon).", "RPBE single point, with a search for lower electronic states, in the DFT code, 4 runs (128 to 151 atoms): 17 to 39 s each on one H100.", "r²SCAN single point, with a search for lower electronic states, in the DFT code, 9 runs (150 to 151 atoms): 39 to 86 s each on one H100.", "PBEsol single point, with a search for lower electronic states, in the DFT code, 3 runs (150 to 151 atoms): 24 to 29 s each on one H100.", "r²SCAN relaxation (150 atoms): 15 s on one H200.", "r²SCAN relaxation, 5 runs (150 to 151 atoms): 18 to 26 s each on one H100."]}